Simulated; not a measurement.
{"material": "P-4m2 Ga₂AsP(100) [zincblende (110)] on F-43m ZnS(110)", "family": "junctions of semiconductors and insulators", "design": {"substrate": "ZnS", "film": "Ga2AsP", "fit": 1}, "method": "One abrupt interface between two stoichiometric slabs in vacuum, at 0 K, with the film strained to the substrate. Indices are on the axes of each space group's standard setting. Each crystal was relaxed beforehand in r²SCAN+rVV10 in VASP. The learned potential PET-MAD ranked its faces and endings, and with D3 chose the arrangement, and but for magnetic metals and some other magnets set the film's thinning and inner displacements and each slab's far face, which DFT holds as they are. r²SCAN+rVV10 in our DFT code (PAW, 480 eV, dipole correction) relaxed up to 6 Å on each side of the interface, and the same atoms of each slab alone, for up to three pairs of endings. The values are those of the pair with the highest work of separation less the cost of its two cuts, which is the potential's less what the bare slabs gain in DFT. Band edges are those of the unstrained bulk crystals in HSE06, plus any spin–orbit shift from r²SCAN in VASP, lined up by the atoms' potentials in each slab's middle, and followed to the interface along any field there.", "check_against_measurements": {"summary": "The valence offsets were compared with published measurements on 103 pairs, whatever face was measured, and the conduction offsets on 40, many of them derived from measured gaps. They were 0.91 and 0.93 eV off (root mean square). Half of the valence offsets were within 0.38 eV, but 19 missed by over 1 eV, and the worst by 3.9 eV. Sorted afterwards, those with a face that is said to be made neutral by a partly filled plane, or with a warning of a field, did no better than predicting no change, and those with a gap of over 6 eV were about 1.2 eV off. The work and the dipole are unchecked. About a fifth of the library was added after this comparison: most of its magnets, ordered alloys and semimetals, every crystal of over 24 atoms, and those with Pr, Nd or a noble gas.", "properties": {"valence offset": {"bar": "missed, with a mean error in a change of 0.92 eV, against a bar of 0.35 and 1.76 for predicting no change", "least_change_taken_as_resolved": "0.95 eV"}, "conduction offset": {"bar": "missed, with a mean error in a change of 0.70 eV, against a bar of 0.35 and 1.42 for predicting no change", "least_change_taken_as_resolved": "0.95 eV"}}}, "known_limit": "Our DFT code often warns that a k-mesh, which is shifted off Γ, lacks the crystal's symmetry. For 107 bulk crystals with that warning, the HSE06 gaps were within 0.1 eV of VASP's. Its effect on the slabs is untested.", "warnings": ["Under this face, Ga₂AsP's ordered cell has planes with unlike shares of As and P, where a random alloy's are alike. So its bare levels and the values belong to this ordering and ending, and needn't be the alloy's.", "Ga₂AsP is a small ordered cell, which stands for a crystal whose mixed atoms are usually disordered. Its gap and band edges may differ from a random one's by a few tenths of an eV.", "Nothing tests how far the two crystals would react in time, or whether this interface could be grown. Other faces, endings or oxygen contents can give very different values."], "substrate": {"formula": "ZnS", "space_group": "F-43m", "lattice_lengths_A": [5.37, 5.37, 5.37], "face": "(110)", "cells_in_the_ending": 1, "outer_planes_before_relaxing": "ZnS, ZnS at 1.9 Å", "on_the_relaxed_bare_face": "each element's outermost atom lies at a depth of 0.0 Å for S and 0.6 Å for Zn", "hse06_gap_eV": 3.4, "r2scan_rvv10_gap_without_spin_orbit_coupling_eV": 2.7, "spin_orbit_coupling_included": true, "bare_ionisation_energy_eV": 6.79, "bare_electron_affinity_eV": 3.39}, "film": {"formula": "Ga2AsP", "space_group": "P-4m2", "lattice_lengths_A": [3.912, 3.912, 5.561], "face": "(100)", "cells_in_the_ending": 1, "outer_planes_before_relaxing": "GaP, GaAs at 2.0 Å", "on_the_relaxed_bare_face": "each element's outermost atom lies at a depth of 0.0 Å for P, 0.6 Å for Ga and 2.2 Å for As", "note": "The lattice lengths are the unstrained crystal's, and the bare levels the strained film's.", "hse06_gap_eV": 1.76, "r2scan_rvv10_gap_without_spin_orbit_coupling_eV": 1.45, "spin_orbit_coupling_included": true, "bare_ionisation_energy_eV": 5.31, "bare_electron_affinity_eV": 3.56}, "fit": "1 cell of Ga₂AsP(100) on 1 of ZnS(110), with [010] along [1-10], in 20.4 Å² and 44 atoms; the film is strained by −2.9% and −3.4% in the plane and +2.0% along its normal", "values": {"valence_offset_eV": 1.46, "conduction_offset_eV": -0.18, "work_of_separation_J_per_m2": 1.69, "shortest_distance_across_A": 2.32, "interface_dipole_eV": -0.02, "alignment": "straddling (type I), with the lower conduction edge in Ga₂AsP and the higher valence edge in Ga₂AsP"}, "standard_errors": {}, "definitions": {"valence_offset_eV": "The film's valence edge less the substrate's.", "conduction_offset_eV": "The film's conduction edge less the substrate's.", "work_of_separation_J_per_m2": "The energy to part the interface into two relaxed slabs, with the film still strained.", "shortest_distance_across_A": "The shortest distance between an atom of the substrate and one of the film.", "interface_dipole_eV": "How far joining raises the film's levels against the substrate's, from where a common vacuum level puts them."}, "search": ["the learned potential PET-MAD, with D3's dispersion, relaxed 32 placings of 2 pairs of endings, and has a work of separation of 1.66 J/m² for this one", "ZnS ends, before relaxing and in one cell of its face, in ZnS, ZnS at 1.9 Å", "Ga₂AsP ends, before relaxing and in one cell of its face, in GaP, GaAs at 2.0 Å", "Ga₂AsP's indices are on its ordered cell's axes, and its (100) is the (110) face of its parent zincblende"], "other_endings": ["in the same DFT with Ga₂AsP ending in GaAs, GaP at 2.0 Å, which ranks 0.27 J/m² behind: valence offset +1.49 eV, conduction offset −0.15 eV, dipole +0.00 eV and work of separation 1.42 J/m², with a bare ionisation energy of 5.31 eV for Ga₂AsP and Ga–S nearest across (its joined cell's furthest atom, of Ga, moved 0.10 Å)"], "bonding": "shortest distance across 2.32 Å (P–Zn, the film's atom first); contacts within 1.17 times their covalent radii and 0.7 Å of both atoms' shortest: P–Zn 4.9 per nm² at 2.32 Å, Ga–S 4.9 per nm² at 2.34 Å", "structure": {"cell_A": [[3.798, 0.0, 0.0], [0.0, 5.37, 0.0], [0.0, 0.0, 56.0]], "symbols": "Zn S Zn S Zn S Zn S Zn S Zn S Zn S Zn S Zn S Zn S Ga As Ga P Ga As Ga P Ga As Ga P Ga As Ga P Ga As Ga P Ga As Ga P", "substrate_atoms": 20, "positions_from_the_learned_potential_A": [[1.9, 3.07, 7.88], [3.8, 4.12, 7.32], [0.0, 5.37, 9.26], [1.9, 1.34, 9.36], [1.9, 2.7, 11.27], [0.0, 4.05, 11.22], [3.8, 5.37, 13.14], [1.9, 1.34, 13.14], [1.9, 2.69, 15.04], [3.8, 4.03, 15.04], [0.0, 0.0, 16.94], [1.9, 1.34, 16.94], [1.9, 2.69, 18.83], [0.0, 4.03, 18.83], [3.8, 0.0, 20.72], [1.9, 1.34, 20.74], [1.9, 2.7, 22.62], [3.8, 4.03, 22.62], [3.79, 5.29, 24.6], [1.89, 1.3, 24.5], [3.78, 0.16, 47.91], [1.88, 1.35, 48.68], [1.89, 2.5, 46.5], [3.79, 3.85, 46.32], [3.79, 5.12, 44.34], [1.89, 1.19, 44.41], [1.89, 2.5, 42.38], [3.79, 3.84, 42.38], [3.79, 5.1, 40.39], [1.89, 1.16, 40.39], [1.89, 2.5, 38.39], [3.79, 3.84, 38.39], [3.79, 5.1, 36.4], [1.89, 1.16, 36.4], [1.89, 2.5, 34.4], [3.79, 3.84, 34.4], [3.79, 5.1, 32.4], [1.89, 1.16, 32.41], [1.89, 2.5, 30.4], [3.79, 3.84, 30.43], [3.79, 5.09, 28.45], [1.89, 1.16, 28.41], [1.9, 2.58, 26.46], [3.79, 3.9, 26.44]], "relaxed_positions_A": [[1.9, 3.07, 7.88], [3.8, 4.12, 7.32], [0.0, 5.37, 9.26], [1.9, 1.34, 9.36], [1.9, 2.7, 11.27], [0.0, 4.05, 11.22], [3.8, 5.37, 13.14], [1.9, 1.34, 13.14], [1.9, 2.69, 15.04], [3.8, 4.03, 15.04], [0.0, 0.0, 16.94], [1.9, 1.34, 16.94], [1.9, 2.69, 18.83], [0.0, 4.03, 18.83], [3.8, 0.0, 20.73], [1.9, 1.34, 20.73], [1.9, 2.7, 22.62], [3.8, 4.03, 22.62], [3.79, 5.3, 24.59], [1.9, 1.3, 24.5], [3.79, 0.16, 47.94], [1.89, 1.36, 48.7], [1.89, 2.51, 46.52], [3.79, 3.85, 46.34], [3.79, 5.13, 44.36], [1.89, 1.2, 44.44], [1.9, 2.51, 42.41], [3.79, 3.85, 42.41], [3.79, 5.11, 40.41], [1.89, 1.16, 40.41], [1.9, 2.51, 38.42], [3.79, 3.85, 38.41], [3.79, 5.11, 36.42], [1.89, 1.16, 36.42], [1.9, 2.51, 34.43], [3.79, 3.85, 34.42], [3.79, 5.11, 32.43], [1.89, 1.16, 32.43], [1.89, 2.51, 30.42], [3.79, 3.85, 30.44], [3.79, 5.09, 28.46], [1.89, 1.16, 28.42], [1.9, 2.58, 26.46], [3.79, 3.9, 26.44]], "largest_force_eV_per_A": 0.017}, "run_times": ["structure search with the learned potential PET-MAD and D3 (44 atoms): 129 s on 16 vCPUs (AMD EPYC).", "r²SCAN+rVV10 potentials and edges of a bulk crystal in our DFT code, 2 runs (2 to 4 atoms): 4 to 7 s each on 16 vCPUs (AMD EPYC, Intel Xeon).", "HSE06 band edges of a bulk crystal in our DFT code, 2 runs (2 to 4 atoms): 6 to 9 s each on 16 vCPUs (AMD EPYC, Intel Xeon).", "r²SCAN+rVV10 relaxation of a slab in our DFT code, 5 runs (20 to 44 atoms): 21 to 74 s each on 16 vCPUs (AMD EPYC).", "r²SCAN+rVV10 single point of a slab in our DFT code, 5 runs (20 to 44 atoms): 12 to 35 s each on 16 vCPUs (AMD EPYC)."]}